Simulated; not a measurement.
{"step": "CH3CH(CH3)O* → CH3CHCH3* + O*", "face": "Al₃Ti(110)", "method": "r²SCAN+rVV10 single points in two plane-wave PAW programs, our DFT code and VASP 6.6.1 (at 600 eV, mostly on its GW or hard potentials, with real-space projectors and from a rough start in RPBE), on a saddle and the minima on its two sides, as rev-vdW-DF2 made them from a learned potential's path. They share the slab of 84 atoms, the k-mesh and the smearing. Both values are without spin, so that they can be compared. rev-vdW-DF2 found no moment at the saddle, though r²SCAN may have a lower, magnetic state. The minima needn't be the lowest states of the reactants and products, and a star marks what is adsorbed. This tests the programs, and says nothing of the functional's own error.", "bonded": {"before": "O to 2 Al", "top": "O to 2 Al and 1 Ti", "after": "O to 2 Al and 1 Ti"}, "top_above_the_minimum_before_it_eV": {"our DFT code": 0.831, "VASP": 0.822, "difference": "0.009 eV, 1.1% of their mean size"}, "top_above_the_minimum_after_it_eV": {"our DFT code": 0.06, "VASP": 0.061, "difference": "0.001 eV, of values near zero"}, "run_times": ["r²SCAN+rVV10 single point on a slab in our DFT code, with a search for lower electronic states, 3 runs (95 atoms): 112 to 133 s each on 16 vCPUs (AMD EPYC)."]}